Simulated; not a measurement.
{"reaction": "SnCl4 + CH3OH → Sn(CH3O)Cl3 + HCl", "what": "Protolysis in the gas: the CH3O of CH3OH takes the place of Cl on Sn, and that leaves with its H.", "about": "One reaction of two uncharged molecules in the gas. The first is a precursor for atomic layer or chemical vapour deposition, a fragment of one or the product of its earlier exchanges, and the other a co-reactant, etchant, by-product or radical that it may meet. Such reactions run where doses overlap, and are only analogues of those on a surface. The reaction was listed by rule, so the same pair may react faster in another way, and its molecules may never have been made. Each is taken as a monomer, though some, such as BH3 and many of Al's, dimerise. Formulas show which atoms are joined, and no multiple bonds.", "method": {"program": "PySCF 2.15.1, in Gaussian basis sets with density fitting. Elements beyond Kr have scalar-relativistic core potentials, and lighter ones no relativity.", "search": "The learned potential OrbMol-v2 searched each molecule's shapes, conformers and spins. It sought the path from random guesses with the bonds half made, and by drawing the free molecules together, and followed each saddle down on both sides. Isomers of one complex are taken to interconvert freely.", "structures": "The lowest few forms of each molecule and the lowest path's saddles were relaxed in ωB97X-D3(BJ), in def2-TZVP with def2-SVP on C and H. So were that path's intermediates, and the reactants' complex and the deepest one where the potential binds them by over 34 kJ/mol, in one whole spin. That functional also gave the harmonic vibrations (by finite differences), the dipoles, the Mayer bond orders and the Hirshfeld charges, whose free atoms are spherical, spin-restricted Hartree–Fock ones.", "energies": "Single points on those structures in def2-TZVPD, with no counterpoise correction. ωB97M-V is the main method, and each molecule has the spin that is lowest in it. Open shells are unrestricted, and so is a singlet saddle, pair's complex or molecule with a partly filled d shell, where ωB97X-D3(BJ) finds that lower. Those states were tested for stability only in that functional, from which the others start. The d⁰ molecules of Cr, Ru and Os were tested too, unless a doubt says otherwise, but are taken as open shells only where all four functionals prefer that by 8 kJ/mol or more, since exact exchange favours it. Other singlet molecules are restricted and untested. r²SCAN has no exact exchange, and usually puts barriers too low. Spin–orbit coupling is left out, but for the levels of free O, OH and halogen atoms, which are from separate first-order PBE0 runs in our DFT code.", "CCSD(T)": "On restricted Hartree–Fock orbitals with a frozen core, in def2-TZVPP, plus MP2's change on going to def2-QZVPP. It isn't extrapolated to a complete basis. Transition metals' outer s and p shells, and the d shells of Ga to Br and In to I, are correlated in these valence bases with no counterpoise correction, which overbinds their saddles and complexes (by up to 26 kJ/mol, or 39%, in a few tests in MP2).", "thermal_terms": "Ideal gases at 1 bar, of rigid rotors with unscaled harmonic vibrations, each in one conformer. The entropy of modes under about 100 cm⁻¹ is damped by Grimme's formula. All the methods share these terms.", "rates": "Transition-state theory from the free reactants over each saddle, with Eckart's tunnelling. That is in series with their meeting, as hard spheres 5 Å across, and with the products' parting, by detailed balance with such a meeting (or for a single product, with its falling apart at kT/h). They're forward rates, in the limit of high pressure, with any complex in a steady state. An error of 10 kJ/mol changes one eightfold at 300 °C. The shared entropies' error can be tenfold too, and isn't in the spread."}, "known_errors": ["Against measurements on small molecules, ωB97M-V missed three of our five marks. Its reaction enthalpies are off by 7 kJ/mol on average (8%) in 27 cases with no transition metal, which passed, and by 20 (24%) in 14 with one, which missed. Its 16 rates of abstraction are off threefold on average, which passed. Its 12 other rates are off twentyfold, and their changes between like cases by 106%, which missed. The worst are its only two of transition metals: Ti(NMe2)4 with NH3 is ten million times too slow, for no known reason, and Fe(CO)4 with H2, which changes spin, 20,000 times too fast. Its 20 activation energies are off by 7 kJ/mol (42%), which missed. In that order CCSD(T), which lacks that Ti case, is off by 6%, 16%, elevenfold, eightfold and 21%. Four more cases have no calculated rate. Nearly all the rates are of silanes and germanes, and none is of Mo, W, Ru, Rh or Ir, nor of an exchange between centres, a silylation, an addition to an oxo or a transfer of O.", "In 47 random cases with a rate, most of them small, a separate search from other random starts gave one over ten times higher in 1 (2%), by 300,000 times, and over ten times lower in 2.", "DFT refines only the potential's lowest saddle for a stage, unless that fails. "], "molecules": {"SnCl4": {"spin": "singlet", "reacting_bonds": ["Sn–Cl 2.28 Å, order 1.04"], "charges_e": ["Sn +0.56"], "dipole_D": 0.02, "symmetry_number": 12}, "CH3OH": {"spin": "singlet", "reacting_bonds": ["H–O 0.96 Å, order 0.98"], "dipole_D": 1.78, "symmetry_number": 1}, "Sn(CH3O)Cl3": {"spin": "singlet", "reacting_bonds": ["Sn–O 1.92 Å, order 0.96"], "charges_e": ["Sn +0.62"], "dipole_D": 1.6, "symmetry_number": 1}, "HCl": {"spin": "singlet", "reacting_bonds": ["H–Cl 1.28 Å, order 0.99"], "dipole_D": 1.26, "symmetry_number": 1}}, "reaction_enthalpy_at_298_K_kJ_mol": {"ωB97M-V": 50.2, "PW6B95-D3(BJ)": 53.6, "PBE0-D3(BJ)": 54.7, "r²SCAN-D4": 47.9, "CCSD(T)": 44.5, "range": "10.2 kJ/mol, 20% of their mean size", "signs": "agree"}, "of_which_zero_point_kJ_mol": -10.4, "reaction_entropy_at_298_K_J_mol_K": 2.0, "ωB97M-V_reaction_free_energy_at_1_bar_kJ_mol": {"100 °C": 49.8, "200 °C": 50.0, "300 °C": 50.2, "400 °C": 50.3}, "paths": [{"whole_spin": "singlet", "tries": 192, "path": "The lowest found. A lower one may exist.", "stages": [{"saddle_between": "the reactants' complex and the products' complex, by descents in DFT", "imaginary_mode_cm-1": "409i", "enthalpy_over_the_free_reactants_at_298_K_kJ_mol": {"ωB97M-V": 46.8, "PW6B95-D3(BJ)": 50.5, "PBE0-D3(BJ)": 42.3, "r²SCAN-D4": 31.9, "CCSD(T)": 45.6, "range": "18.6 kJ/mol, 43% of their mean size", "signs": "agree"}, "of_which_zero_point_kJ_mol": -8.6, "entropy_at_298_K_J_mol_K": -146.3, "parting": ["Sn–Cl 2.86 Å, order 0.39", "H–O 1.35 Å, order 0.26"], "forming": ["Sn–O 2.00 Å, order 0.71", "H–Cl 1.44 Å, order 0.67"], "charge_on_the_first_reactants_atoms_e": -0.05, "structure_Å": "Sn 0.00 0.00 0.00; Cl 0.41 2.22 -0.24; Cl -0.46 0.01 -2.82; Cl 0.88 -0.50 2.07; Cl -2.16 -0.69 0.19; C 1.39 -2.59 -0.69; H 0.46 -3.18 -0.73; H 2.13 -3.01 -1.38; H 1.80 -2.61 0.34; O 1.15 -1.23 -1.08; H 0.50 -0.87 -2.21"}], "lowest_complexes_found": [{"what": "the reactants' complex", "enthalpy_over_the_free_reactants_at_298_K_kJ_mol": {"ωB97M-V": -41.0, "PW6B95-D3(BJ)": -35.5, "PBE0-D3(BJ)": -35.9, "r²SCAN-D4": -40.8, "range": "5.5 kJ/mol, 14% of their mean size", "signs": "agree"}, "entropy_at_298_K_J_mol_K": -137.3, "parting": ["Sn–Cl 2.30 Å, order 0.97", "H–O 0.97 Å, order 0.95"], "forming": ["Sn–O 2.39 Å, order 0.27", "H–Cl 2.69 Å, order 0.00"], "charge_on_the_first_reactants_atoms_e": -0.18}]}], "rates": {"°C": [100, 200, 300, 400], "log10_rate_constant_cm3_per_molecule_and_s": {"ωB97M-V": [-20.7, -19.2, -18.2, -17.5], "PW6B95-D3(BJ)": [-21.2, -19.6, -18.5, -17.8], "PBE0-D3(BJ)": [-20.1, -18.7, -17.8, -17.1], "r²SCAN-D4": [-18.6, -17.5, -16.8, -16.3], "CCSD(T)": [-20.5, -19.0, -18.1, -17.4], "range": [2.6, 2.1, 1.7, 1.5]}, "ωB97M-V_log10_chance_per_collision": [-11.3, -9.9, -8.9, -8.2], "ωB97M-V_limited_at_300_°C_by": "a saddle", "ωB97M-V_tunnelling_factor_at_the_highest_saddle": [1.0, 0.99, 0.99, 0.99]}, "run_times": ["search over shapes, conformers and spins, with the learned potential OrbMol-v2, 4 runs (2 to 9 atoms): 10 to 28 s each on 4 vCPUs (AMD EPYC, Intel Xeon).", "ωB97X-D3(BJ) relaxations and vibrations, and single points in four functionals, in PySCF, 2 runs (5 to 9 atoms): 148 to 392 s each on 8 vCPUs (AMD EPYC, Intel Xeon).", "ωB97X-D3(BJ) relaxations and vibrations, and single points in four functionals, in PySCF, 2 runs (2 to 6 atoms): 8 to 31 s each on 4 vCPUs (AMD EPYC).", "search for a reaction's path, with the learned potential OrbMol-v2, 2 runs (11 atoms): 182 to 393 s each on 16 vCPUs (AMD EPYC, Intel Xeon).", "ωB97X-D3(BJ) saddle search and vibrations, and single points in four functionals, in PySCF (11 atoms): 1,250 s on 8 vCPUs (AMD EPYC).", "ωB97X-D3(BJ) relaxation of a complex, its vibrations, and single points in four functionals, in PySCF (11 atoms): 1,111 s on 8 vCPUs (AMD EPYC).", "CCSD(T) in a triple-zeta basis, and MP2 in that and a quadruple-zeta one, in PySCF, 2 runs (9 to 11 atoms): 859 to 2,270 s each on 16 vCPUs (AMD EPYC).", "CCSD(T) in a triple-zeta basis, and MP2 in that and a quadruple-zeta one, in PySCF (5 atoms): 290 s on 8 vCPUs (AMD EPYC).", "CCSD(T) in a triple-zeta basis, and MP2 in that and a quadruple-zeta one, in PySCF, 2 runs (2 to 6 atoms): 4 to 21 s each on 4 vCPUs (AMD EPYC)."]}